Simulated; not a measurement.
{"property": "ideal shear strength", "host": "SiC", "host_structure": "6H", "load": "shear on (0 0 0 1) along [1 -1 0 0]", "series": ["Ideal strengths of 6H-SiC", "The ideal strength of 6H crystals in shear on (0 0 0 1) along [1 -1 0 0]"], "definition": "The crystal's (0 0 0 1) planes, whose normal is z, are sheared evenly towards [1 -1 0 0], which is x, with its atoms and the other five stresses relaxed. The ideal strength is the first peak of the true stress against the engineering strain, along a path that keeps the cell's periodicity and the symmetry that the load leaves. It is an upper bound for a crystal with no defects, and real ones usually fail far below it.", "method": "r²SCAN, PBEsol and RPBE each relaxed the crystal and followed its own path, in VASP 6.6.1 (a patched build), in a cell of 12 atoms with 1,024 k-points and Gaussian smearing of 0.1 eV. All values are from plane waves to 600 eV and the PAW datasets Si and C_GW_new. Stresses were corrected for the basis's Pulay stress. An optimiser of ours relaxed whatever the load's symmetry leaves free, until what was left should change the stress by about 1% or 0.02 GPa, though a point, even the peak, can be some 6% high where the crystal is about to give way. The highest point was then nudged, within that symmetry, and relaxed again more tightly. A fall of under 2% or 0.03 GPa isn't counted as a peak. The peak is the highest calculated point, so its strain can be off by half a step, and its stress can be about 2% low. HSE06 is a single point at r²SCAN's peak, on 25 k-points. Its stress is the slope of its energy along that path, with r²SCAN's change to the finer mesh added, so it only estimates its own peak. The runs had no spin, and at the highest stress a start from parallel moments found no lower state. r²SCAN's path was tested near its highest stress, and further back if it was unstable there. The test took the phonons by finite displacements (Phonopy), at Γ alone, and long waves in every direction from the elastic constants under that stress. It misses instabilities at other wavevectors, and any that has healed by that strain. Wavevectors are in the conventional cell's reciprocal vectors. Gaps are those on the k-mesh. There is no spin–orbit coupling, zero-point motion or temperature.", "known_errors": "On the cases calculated so far, the main method missed its check against published measurements, most of them taken from abstracts or at second hand: a crystal's lowest limit in shear differed from the stress at an indenter's first pop-in by 38% (1.9 GPa) at the median of 22 crystals, and was the higher in 12, and the order was right in 83% of the pairs whose measurements differ by over 30%. In a sample of cases, a finer k-mesh with less smearing moved most peaks by under 1%, but several metals' by up to 7%. Where a curve pauses, the mesh can also decide whether that pause counts as the first peak, and so change the value severalfold. Single points in a second code, our DFT code, on the same structures gave most peak stresses within 2%, and all over 1 GPa within 6%. Where PBEsol's peak was estimated in the same way as HSE06's, as a test, it missed that functional's own by 1% at the median, but by over 10% in a few cases.", "peak_stress_GPa": {"r2SCAN": 32.9, "PBEsol": 27.4, "RPBE": 28.4, "HSE06": 32.2}, "agreement": "The methods span 5.5 GPa, or 18% of their mean size.", "strain_at_the_peak_percent": {"r2SCAN": 26.7, "PBEsol": 24.5, "RPBE": 26.2}, "how_the_path_ends": {"r2SCAN": "The stress falls steeply or the crystal gives way between the peak and a strain of 27.1%.", "PBEsol": "The stress passes through a smooth peak.", "RPBE": "The stress falls steeply or the crystal gives way between the peak and a strain of 26.7%."}, "earlier_instability": "In r²SCAN no tested phonon or long wave is clearly unstable at a strain of 24.5%, where the stress is 98% of its highest.", "peak_stress_over_modulus_under_this_load_r2SCAN": 0.187, "unstrained_crystal": {"space_group": "P6_3mc (186)", "conventional_cell_to_which_the_indices_refer": {"r2SCAN": {"a_ang": 3.077, "c_ang": 15.102, "gamma": 120.0}, "PBEsol": {"a_ang": 3.081, "c_ang": 15.115, "gamma": 120.0}, "RPBE": {"a_ang": 3.108, "c_ang": 15.252, "gamma": 120.0}}, "modulus_under_this_load_from_the_elastic_constants_r2SCAN_GPa": 176, "the_same_from_a_parabola_through_the_path's_first_three_points_r2SCAN_GPa": 176, "structure_r2SCAN": {"cell_ang": [[2.665, 1.539, 0.0], [-2.665, 1.539, 0.0], [0.0, 0.0, 15.102]], "atoms_ang": ["Si 0.000 0.000 -0.001", "Si 0.000 0.000 7.550", "Si -0.888 1.539 2.518", "Si 0.888 1.539 10.068", "Si 0.888 1.539 5.032", "Si -0.888 1.539 12.583", "C 0.000 0.000 1.893", "C 0.000 0.000 9.443", "C -0.888 1.539 4.405", "C 0.888 1.539 11.956", "C 0.888 1.539 6.919", "C -0.888 1.539 14.470"]}}, "path_r2SCAN": {"columns": ["strain_percent", "stress_GPa", "energy_meV_per_atom", "volume_change_percent", "strain_along_z_percent", "the_Si–C_bond_that_stretches_most_ang", "gap_eV"], "rows": ["0.0 | 0.0 | 0.0 | 0.0 | 0.0 | 1.884 | 2.4", "1.4 | 2.46 | 1.1 | 0.0 | 0.0 | 1.889 | 2.34", "3.5 | 6.11 | 6.9 | 0.0 | 0.0 | 1.897 | 2.19", "7.0 | 12.0 | 27.4 | 0.0 | 0.1 | 1.912 | 1.87", "10.5 | 17.5 | 60.9 | -0.1 | 0.2 | 1.927 | 1.52", "14.0 | 22.4 | 106.3 | -0.1 | 0.4 | 1.945 | 1.15", "17.5 | 26.4 | 162.3 | -0.3 | 0.5 | 1.966 | 0.77", "21.0 | 29.8 | 226.9 | -0.5 | 0.6 | 1.99 | 0.4", "24.5 | 32.2 | 298.1 | -0.7 | 0.7 | 2.019 | 0.03", "26.2 | 32.9 | 335.3 | -0.9 | 0.7 | 2.042 | 0.0", "26.7 | 32.9 | 344.7 | -1.0 | 0.7 | 2.047 | 0.0"]}, "tests_of_stability_r2SCAN": {"columns": ["strain_percent", "lowest_phonon", "stiffness_of_the_softest_long_wave_GPa"], "rows": ["24.5 | 2.79 THz at Γ | 50.4"]}, "path_PBEsol_strain_percent_and_stress_GPa": "0.0 0.0; 1.4 2.23; 3.5 5.55; 7.0 10.9; 10.5 15.8; 14.0 20.1; 17.5 23.7; 21.0 26.3; 24.5 27.4; 25.4 27.3", "path_RPBE_strain_percent_and_stress_GPa": "0.0 0.0; 1.4 2.21; 3.5 5.51; 7.0 10.8; 10.5 15.7; 14.0 20.1; 17.5 23.7; 21.0 26.5; 24.5 28.3; 26.2 28.4", "at_the_highest_stress_r2SCAN": {"space_group": "Cm (8)", "stresses_xx_yy_zz_yz_xz_xy_GPa_tension_positive": [0.0, 0.01, 0.05, 0.0, 32.9, 0.0], "bonds_in_the_cell_with_their_lengths_unstrained_and_here_ang": ["1 Si–C: 1.88 to 2.05", "2 Si–C: 1.89 to 2.02", "1 Si–C: 1.88 to 2.00", "1 Si–C: 1.89 to 1.99", "1 Si–C: 1.89 to 1.95", "2 Si–C: 1.88 to 1.92", "1 Si–C: 1.89 to 1.93", "4 more sets", "2 Si–C: 1.89 to 1.83", "1 Si–C: 1.88 to 1.82", "1 Si–C: 1.89 to 1.82"], "structure": {"cell_ang": [[2.596, 1.554, 0.0], [-2.596, 1.554, 0.0], [4.031, 0.0, 15.202]], "atoms_ang": ["Si -0.290 0.000 0.027", "Si 2.316 0.000 7.609", "Si -0.576 1.554 2.577", "Si 3.816 1.554 10.135", "Si 2.132 1.554 5.102", "Si 2.484 1.554 12.679", "C 0.141 0.000 1.905", "C 2.923 0.000 9.465", "C 0.208 1.554 4.405", "C 4.175 1.554 12.019", "C 3.012 1.554 6.925", "C 2.835 1.554 14.563"]}}, "gaps_there_on_HSE06's_mesh_eV": {"HSE06": 0.77, "r2SCAN": 0.27}, "run_times": ["r²SCAN relaxation of the crystal, in VASP (12 atoms): 296 s on 32 vCPUs (Intel Xeon).", "r²SCAN relaxations along the path, in VASP, 5 runs (12 atoms): 757 to 2,979 s each on 32 vCPUs (AMD EPYC, Intel Xeon).", "r²SCAN single point at the peak, and a trial of moments, in VASP (12 atoms): 338 s on 32 vCPUs (AMD EPYC).", "HSE06 single point at the peak, in VASP (12 atoms): 106 s on 32 vCPUs (AMD EPYC).", "r²SCAN single point at the peak, in VASP (12 atoms): 20 s on 32 vCPUs (Intel Xeon).", "r²SCAN phonons and stiffness of the unstrained crystal, in VASP (36 atoms): 3,722 s on 32 vCPUs (AMD EPYC).", "r²SCAN phonons and stiffness of the strained crystal, in VASP (12 atoms): 5,221 s on 32 vCPUs (AMD EPYC).", "PBEsol relaxation of the crystal, in VASP (12 atoms): 91 s on 32 vCPUs (AMD EPYC).", "PBEsol relaxations along the path, in VASP, 3 runs (12 atoms): 346 to 1,535 s each on 32 vCPUs (AMD EPYC, Intel Xeon).", "RPBE relaxation of the crystal, in VASP (12 atoms): 115 s on 32 vCPUs (Intel Xeon).", "RPBE relaxations along the path, in VASP, 2 runs (12 atoms): 1,009 to 1,208 s each on 32 vCPUs (AMD EPYC, Intel Xeon)."]}